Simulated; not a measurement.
{"material": "P-3m1 Ag₂BaS₂(0001) on C2/m As₂Te₃(001)", "family": "junctions of semiconductors and insulators", "design": {"substrate": "As2Te3", "film": "Ag2BaS2", "fit": 1}, "method": "One abrupt interface between two stoichiometric slabs in vacuum, at 0 K, with the film strained to the substrate. Indices are on the axes of each space group's standard setting. Each crystal was relaxed beforehand in r²SCAN+rVV10 in VASP. The learned potential PET-MAD ranked its faces and endings, and with D3 chose the arrangement, and but for magnetic metals and some other magnets set the film's thinning and inner displacements and each slab's far face, which DFT holds as they are. r²SCAN+rVV10 in our DFT code (PAW, 480 eV, dipole correction) relaxed up to 6 Å on each side of the interface, and the same atoms of each slab alone, for up to three pairs of endings. The values are those of the pair with the highest work of separation less the cost of its two cuts, which is the potential's less what the bare slabs gain in DFT. Band edges are those of the unstrained bulk crystals in HSE06, plus any spin–orbit shift from r²SCAN in VASP, lined up by the atoms' potentials in each slab's middle, and followed to the interface along any field there.", "check_against_measurements": {"summary": "The valence offsets were compared with published measurements on 103 pairs, whatever face was measured, and the conduction offsets on 40, many of them derived from measured gaps. They were 0.91 and 0.93 eV off (root mean square). Half of the valence offsets were within 0.38 eV, but 19 missed by over 1 eV, and the worst by 3.9 eV. Sorted afterwards, those with a face that is said to be made neutral by a partly filled plane, or with a warning of a field, did no better than predicting no change, and those with a gap of over 6 eV were about 1.2 eV off. The work and the dipole are unchecked. About a fifth of the library was added after this comparison: most of its magnets, ordered alloys and semimetals, every crystal of over 24 atoms, and those with Pr, Nd or a noble gas.", "properties": {"valence offset": {"bar": "missed, with a mean error in a change of 0.92 eV, against a bar of 0.35 and 1.76 for predicting no change", "least_change_taken_as_resolved": "0.95 eV"}, "conduction offset": {"bar": "missed, with a mean error in a change of 0.70 eV, against a bar of 0.35 and 1.42 for predicting no change", "least_change_taken_as_resolved": "0.95 eV"}}}, "known_limit": "Our DFT code often warns that a k-mesh, which is shifted off Γ, lacks the crystal's symmetry. For 107 bulk crystals with that warning, the HSE06 gaps were within 0.1 eV of VASP's. Its effect on the slabs is untested.", "warnings": ["Spin–orbit coupling may close or invert As₂Te₃'s gap, which these edges don't allow for, so they may be out by a few tenths of an eV.", "Nothing tests how far the two crystals would react in time, or whether this interface could be grown. Other faces, endings or oxygen contents can give very different values."], "caution": "Some of these results are doubtful; see the notes after them.", "substrate": {"formula": "As2Te3", "space_group": "C2/m", "lattice_lengths_A": [14.653, 4.022, 10.022], "face": "(001)", "cells_in_the_ending": 1, "outer_planes_before_relaxing": "As, Te at 1.0 Å, Te at 1.5 Å, As at 3.0 Å", "on_the_relaxed_bare_face": "each element's outermost atom lies at a depth of 0.0 Å for As and 0.8 Å for Te", "hse06_gap_eV": 0.67, "r2scan_rvv10_gap_without_spin_orbit_coupling_eV": 0.57, "spin_orbit_coupling_included": true, "bare_ionisation_energy_eV": 4.89, "bare_electron_affinity_eV": 4.23}, "film": {"formula": "Ag2BaS2", "space_group": "P-3m1", "lattice_lengths_A": [4.353, 4.353, 7.203], "face": "(0001)", "cells_in_the_ending": 1, "outer_planes_before_relaxing": "Ag, S at 0.9 Å, Ba at 2.7 Å", "on_the_relaxed_bare_face": "each element's outermost atom lies at a depth of 0.0 Å for Ag, 0.4 Å for S and 2.4 Å for Ba", "note": "The lattice lengths are the unstrained crystal's, and the bare levels the strained film's.", "hse06_gap_eV": 1.99, "r2scan_rvv10_gap_without_spin_orbit_coupling_eV": 1.36, "spin_orbit_coupling_included": true, "bare_ionisation_energy_eV": 5.62, "bare_electron_affinity_eV": 3.63}, "fit": "7 cells of Ag₂BaS₂(0001) on 4 of As₂Te₃(001), with [1-100] along [1-10], in 117.9 Å² and 260 atoms; the film is strained by +2.9% and −0.3% in the plane and −1.1% along its normal", "values": {"valence_offset_eV": -0.47, "conduction_offset_eV": 0.86, "work_of_separation_J_per_m2": 0.54, "shortest_distance_across_A": 2.67, "interface_dipole_eV": 0.26, "alignment": "straddling (type I), with the lower conduction edge in As₂Te₃ and the higher valence edge in As₂Te₃"}, "standard_errors": {}, "definitions": {"valence_offset_eV": "The film's valence edge less the substrate's.", "conduction_offset_eV": "The film's conduction edge less the substrate's.", "work_of_separation_J_per_m2": "The energy to part the interface into two relaxed slabs, with the film still strained.", "shortest_distance_across_A": "The shortest distance between an atom of the substrate and one of the film.", "interface_dipole_eV": "How far joining raises the film's levels against the substrate's, from where a common vacuum level puts them."}, "search": ["the learned potential PET-MAD, with D3's dispersion, relaxed 32 placings, and has a work of separation of 0.60 J/m² for this one", "As₂Te₃ ends, before relaxing and in one cell of its face, in As, Te at 1.0 Å, Te at 1.5 Å, As at 3.0 Å", "Ag₂BaS₂ ends, before relaxing and in one cell of its face, in Ag, S at 0.9 Å, Ba at 2.7 Å"], "other_endings": [], "bonding": "shortest distance across 2.67 Å (Ag–As, the film's atom first); contacts within 1.17 times their covalent radii and 0.7 Å of both atoms' shortest: Ag–As 2.5 per nm² at 2.67–2.98 Å, Ag–Te 5.1 per nm² at 2.89–3.24 Å", "structure": {"cell_A": [[2.011, 7.327, 0.0], [-14.076, 7.327, 0.0], [0.0, 0.0, 71.68]], "symbols": "As Te Te As Te Te As Te Te As As Te Te As Te Te As Te Te As As Te Te As Te Te As Te Te As As Te Te As Te Te As Te Te As As Te Te As Te Te As Te Te As As Te Te As Te Te As Te Te As As Te Te As Te Te As Te Te As As Te Te As Te Te As Te Te As As Te Te As Te Te As Te Te As As Te Te As Te Te As Te Te As As Te Te As Te Te As Te Te As As Te Te As Te Te As Te Te As Ag S Ba S Ag Ag S Ba S Ag Ag S Ba S Ag Ag S Ba S Ag Ag S Ba S Ag Ag S Ba S Ag Ag S Ba S Ag Ag S Ba S Ag Ag S Ba S Ag Ag S Ba S Ag Ag S Ba S Ag Ag S Ba S Ag Ag S Ba S Ag Ag S Ba S Ag Ag S Ba S Ag Ag S Ba S Ag Ag S Ba S Ag Ag S Ba S Ag Ag S Ba S Ag Ag S Ba S Ag Ag S Ba S Ag Ag S Ba S Ag Ag S Ba S Ag Ag S Ba S Ag Ag S Ba S Ag Ag S Ba S Ag Ag S Ba S Ag Ag S Ba S Ag", "substrate_atoms": 120, "positions_from_the_learned_potential_A": [[-10.04, 6.98, 7.44], [-10.05, 9.43, 8.29], [-10.04, 13.23, 8.88], [-8.05, 8.63, 10.26], [-8.04, 11.13, 11.35], [-10.06, 7.62, 12.01], [-10.05, 10.15, 13.1], [-10.05, 12.77, 14.56], [-8.04, 9.25, 15.04], [-8.04, 11.68, 16.06], [-10.05, 7.87, 17.32], [-10.05, 10.3, 18.34], [-12.06, 6.78, 18.81], [-8.04, 9.4, 20.27], [-8.04, 11.93, 21.36], [-10.05, 8.43, 22.01], [-10.05, 10.96, 23.09], [-10.05, 13.58, 24.55], [-8.04, 10.06, 25.03], [-8.04, 12.49, 26.05], [-10.05, 8.68, 27.31], [-10.05, 11.11, 28.33], [-8.04, 7.59, 28.8], [-8.04, 10.21, 30.26], [-10.03, 5.45, 31.35], [-10.04, 9.33, 32.13], [-10.03, 11.81, 33.18], [-11.96, 7.42, 34.83], [-8.05, 11.0, 35.18], [-10.02, 6.09, 36.24], [-6.02, 6.98, 7.44], [-6.03, 9.43, 8.29], [-8.03, 5.91, 8.88], [-4.03, 8.63, 10.26], [-6.03, 3.81, 11.35], [-6.03, 7.62, 12.01], [-6.03, 10.15, 13.1], [-8.04, 5.44, 14.56], [-4.02, 9.25, 15.04], [-6.03, 4.35, 16.06], [-6.03, 7.87, 17.32], [-6.03, 10.3, 18.34], [-8.04, 6.78, 18.81], [-4.02, 9.4, 20.27], [-6.03, 4.61, 21.36], [-6.03, 8.43, 22.01], [-6.03, 10.96, 23.09], [-8.04, 6.25, 24.55], [-4.02, 10.06, 25.03], [-6.03, 5.16, 26.05], [-6.03, 8.68, 27.31], [-6.03, 11.11, 28.33], [-4.02, 7.59, 28.8], [-4.02, 10.21, 30.26], [-6.01, 5.4, 31.4], [-6.06, 9.29, 32.06], [-8.04, 4.46, 33.13], [-7.92, 7.17, 34.87], [-6.05, 3.43, 35.04], [-5.88, 5.86, 36.07], [-12.05, 14.3, 7.44], [0.0, 2.1, 8.29], [0.01, 5.91, 8.88], [-12.07, 8.63, 10.26], [-12.06, 11.13, 11.35], [-0.0, 0.3, 12.01], [-0.0, 2.82, 13.1], [-0.0, 5.44, 14.56], [-12.06, 9.25, 15.04], [-12.06, 11.68, 16.06], [-0.0, 0.54, 17.32], [-0.0, 2.98, 18.34], [0.0, 6.78, 18.81], [-12.06, 9.4, 20.27], [-12.06, 11.93, 21.36], [-0.0, 1.1, 22.01], [-0.0, 3.63, 23.09], [-0.0, 6.25, 24.55], [-12.06, 10.06, 25.03], [-12.06, 12.49, 26.05], [-0.0, 1.35, 27.31], [-0.0, 3.79, 28.33], [-12.06, 7.59, 28.8], [-12.06, 10.21, 30.26], [-12.08, 12.74, 31.36], [0.01, 1.87, 32.0], [0.0, 4.4, 33.05], [-0.14, 7.17, 34.24], [-12.03, 11.13, 35.17], [-12.25, 13.66, 35.83], [-2.0, 6.98, 7.44], [-4.02, 2.1, 8.29], [-4.01, 5.91, 8.88], [-2.01, 1.3, 10.26], [-2.01, 3.81, 11.35], [-2.01, 7.62, 12.01], [-4.02, 2.82, 13.1], [-4.02, 5.44, 14.56], [-2.01, 1.92, 15.04], [-2.01, 4.35, 16.06], [-2.01, 7.87, 17.32], [-4.02, 2.98, 18.34], [-4.02, 6.78, 18.81], [-2.01, 2.07, 20.27], [-2.01, 4.61, 21.36], [-2.01, 8.43, 22.01], [-4.02, 3.63, 23.09], [-4.02, 6.25, 24.55], [-2.01, 2.73, 25.03], [-2.01, 5.16, 26.05], [-2.01, 8.68, 27.31], [-4.02, 3.79, 28.33], [0.0, 7.59, 28.8], [-2.01, 2.88, 30.26], [-2.03, 5.37, 31.38], [-2.05, 9.17, 31.93], [-4.03, 4.32, 33.11], [-4.07, 7.0, 34.43], [-1.99, 3.44, 35.08], [-2.01, 5.96, 35.8], [-9.56, 9.31, 64.24], [-12.03, 8.62, 63.79], [-11.36, 11.06, 61.88], [-9.51, 9.32, 60.07], [-11.98, 8.62, 59.19], [-9.54, 9.31, 57.42], [-12.02, 8.62, 56.56], [-11.33, 11.06, 54.75], [-9.5, 9.32, 52.93], [-11.98, 8.62, 52.07], [-9.54, 9.31, 50.3], [-12.02, 8.62, 49.44], [-11.33, 11.06, 47.62], [-9.5, 9.32, 45.8], [-11.98, 8.62, 44.94], [-9.54, 9.31, 43.17], [-11.97, 8.56, 42.32], [-11.31, 10.98, 40.52], [-9.56, 9.21, 38.59], [-12.01, 8.58, 37.65], [-8.42, 5.12, 64.24], [-8.87, 11.76, 63.79], [-10.21, 6.87, 61.88], [-8.36, 5.13, 60.07], [-8.82, 11.76, 59.19], [-8.39, 5.13, 57.42], [-8.86, 11.76, 56.56], [-10.19, 6.87, 54.75], [-8.35, 5.13, 52.93], [-8.82, 11.76, 52.07], [-8.39, 5.13, 50.3], [-8.86, 11.76, 49.44], [-10.19, 6.87, 47.62], [-8.35, 5.13, 45.8], [-8.82, 11.76, 44.94], [-8.39, 5.13, 43.17], [-8.83, 11.74, 42.31], [-10.14, 6.79, 40.37], [-8.16, 5.17, 38.61], [-9.91, 11.39, 37.34], [-4.11, 4.08, 64.24], [-4.56, 10.71, 63.79], [-5.9, 5.83, 61.88], [-4.05, 4.08, 60.07], [-4.51, 10.71, 59.19], [-4.08, 4.08, 57.42], [-4.55, 10.71, 56.56], [-5.88, 5.83, 54.75], [-4.04, 4.08, 52.93], [-4.51, 10.71, 52.07], [-4.08, 4.08, 50.3], [-4.55, 10.71, 49.44], [-5.88, 5.83, 47.62], [-4.04, 4.08, 45.8], [-4.51, 10.71, 44.94], [-4.08, 4.08, 43.17], [-4.55, 10.72, 42.3], [-5.83, 5.87, 40.48], [-3.97, 4.11, 38.68], [-6.45, 3.39, 37.89], [-5.26, 8.26, 64.24], [-7.72, 7.57, 63.79], [-7.05, 10.01, 61.88], [-5.2, 8.27, 60.07], [-7.67, 7.57, 59.19], [-5.23, 8.27, 57.42], [-7.71, 7.57, 56.56], [-7.03, 10.01, 54.75], [-5.19, 8.27, 52.93], [-7.67, 7.57, 52.07], [-5.23, 8.27, 50.3], [-7.71, 7.57, 49.44], [-7.03, 10.01, 47.62], [-5.19, 8.27, 45.8], [-7.67, 7.57, 44.94], [-5.23, 8.27, 43.17], [-7.7, 7.6, 42.28], [-7.02, 10.06, 40.36], [-5.12, 8.33, 38.62], [-7.57, 7.7, 37.82], [0.2, 3.03, 64.24], [-2.26, 2.34, 63.79], [-1.59, 4.78, 61.88], [0.25, 3.04, 60.07], [-2.21, 2.34, 59.19], [0.23, 3.03, 57.42], [-2.25, 2.34, 56.56], [-1.57, 4.78, 54.75], [0.27, 3.04, 52.93], [-2.21, 2.34, 52.07], [0.23, 3.03, 50.3], [-2.25, 2.34, 49.44], [-1.57, 4.78, 47.62], [0.27, 3.04, 45.8], [-2.21, 2.34, 44.94], [0.23, 3.03, 43.17], [-2.22, 2.34, 42.33], [-1.53, 4.78, 40.5], [0.31, 2.99, 38.64], [-2.16, 2.38, 37.85], [-0.95, 7.22, 64.24], [-3.41, 6.52, 63.79], [-2.74, 8.97, 61.88], [-0.89, 7.22, 60.07], [-3.36, 6.53, 59.19], [-0.92, 7.22, 57.42], [-3.4, 6.52, 56.56], [-2.72, 8.97, 54.75], [-0.88, 7.22, 52.93], [-3.36, 6.53, 52.07], [-0.92, 7.22, 50.3], [-3.4, 6.52, 49.44], [-2.72, 8.97, 47.62], [-0.88, 7.22, 45.8], [-3.36, 6.53, 44.94], [-0.92, 7.22, 43.17], [-3.36, 6.54, 42.32], [-2.68, 9.02, 40.49], [-0.83, 7.31, 38.72], [-3.34, 6.57, 38.03], [-10.71, 13.5, 64.24], [0.9, 5.48, 63.79], [-0.44, 0.59, 61.88], [-10.66, 13.5, 60.07], [0.95, 5.48, 59.19], [-10.69, 13.5, 57.42], [0.91, 5.48, 56.56], [-0.42, 0.59, 54.75], [-10.65, 13.5, 52.93], [0.95, 5.48, 52.07], [-10.69, 13.5, 50.3], [0.91, 5.48, 49.44], [-0.42, 0.59, 47.62], [-10.65, 13.5, 45.8], [0.95, 5.48, 44.94], [-10.69, 13.5, 43.17], [0.94, 5.46, 42.32], [-0.36, 0.59, 40.48], [-10.66, 13.41, 38.71], [0.82, 5.43, 38.1]], "relaxed_positions_A": [[-10.04, 6.98, 7.44], [-10.05, 9.43, 8.29], [-10.04, 13.23, 8.88], [-8.05, 8.63, 10.26], [-8.04, 11.13, 11.35], [-10.06, 7.62, 12.01], [-10.05, 10.15, 13.1], [-10.05, 12.77, 14.56], [-8.04, 9.25, 15.04], [-8.04, 11.68, 16.06], [-10.05, 7.87, 17.32], [-10.05, 10.3, 18.34], [-12.06, 6.78, 18.81], [-8.04, 9.4, 20.27], [-8.04, 11.93, 21.36], [-10.05, 8.43, 22.01], [-10.05, 10.96, 23.09], [-10.05, 13.58, 24.55], [-8.04, 10.06, 25.03], [-8.04, 12.49, 26.05], [-10.05, 8.68, 27.31], [-10.05, 11.11, 28.33], [-8.04, 7.59, 28.8], [-8.04, 10.21, 30.26], [-10.03, 5.41, 31.38], [-10.03, 9.3, 32.08], [-10.0, 11.76, 33.19], [-11.97, 7.28, 34.74], [-8.02, 10.92, 35.21], [-9.95, 5.99, 36.29], [-6.02, 6.98, 7.44], [-6.03, 9.43, 8.29], [-8.03, 5.91, 8.88], [-4.03, 8.63, 10.26], [-6.03, 3.81, 11.35], [-6.03, 7.62, 12.01], [-6.03, 10.15, 13.1], [-8.04, 5.44, 14.56], [-4.02, 9.25, 15.04], [-6.03, 4.35, 16.06], [-6.03, 7.87, 17.32], [-6.03, 10.3, 18.34], [-8.04, 6.78, 18.81], [-4.02, 9.4, 20.27], [-6.03, 4.61, 21.36], [-6.03, 8.43, 22.01], [-6.03, 10.96, 23.09], [-8.04, 6.25, 24.55], [-4.02, 10.06, 25.03], [-6.03, 5.16, 26.05], [-6.03, 8.68, 27.31], [-6.03, 11.11, 28.33], [-4.02, 7.59, 28.8], [-4.02, 10.21, 30.26], [-6.02, 5.39, 31.42], [-6.04, 9.27, 32.03], [-8.02, 4.42, 33.13], [-7.92, 7.1, 34.8], [-6.02, 3.41, 35.02], [-5.86, 5.86, 36.01], [-12.05, 14.3, 7.44], [0.0, 2.1, 8.29], [0.01, 5.91, 8.88], [-12.07, 8.63, 10.26], [-12.06, 11.13, 11.35], [-0.0, 0.3, 12.01], [0.0, 2.82, 13.1], [0.0, 5.44, 14.56], [-12.06, 9.25, 15.04], [-12.06, 11.68, 16.06], [0.0, 0.54, 17.32], [0.0, 2.98, 18.34], [0.0, 6.78, 18.81], [-12.06, 9.4, 20.27], [-12.06, 11.93, 21.36], [0.0, 1.1, 22.01], [0.0, 3.63, 23.09], [0.0, 6.25, 24.55], [-12.06, 10.06, 25.03], [-12.06, 12.49, 26.05], [0.0, 1.35, 27.31], [0.0, 3.79, 28.33], [-12.06, 7.59, 28.8], [-12.06, 10.21, 30.26], [-12.06, 12.72, 31.39], [0.02, 1.87, 31.96], [0.01, 4.38, 33.05], [-0.08, 7.11, 34.22], [-12.03, 11.0, 35.1], [-12.17, 13.53, 35.81], [-2.0, 6.98, 7.44], [-4.02, 2.1, 8.29], [-4.01, 5.91, 8.88], [-2.01, 1.3, 10.26], [-2.01, 3.81, 11.35], [-2.01, 7.62, 12.01], [-4.02, 2.82, 13.1], [-4.02, 5.44, 14.56], [-2.01, 1.92, 15.04], [-2.01, 4.35, 16.06], [-2.01, 7.87, 17.32], [-4.02, 2.98, 18.34], [-4.02, 6.78, 18.81], [-2.01, 2.07, 20.27], [-2.01, 4.61, 21.36], [-2.01, 8.43, 22.01], [-4.02, 3.63, 23.09], [-4.02, 6.25, 24.55], [-2.01, 2.73, 25.03], [-2.01, 5.16, 26.05], [-2.01, 8.68, 27.31], [-4.02, 3.79, 28.33], [0.0, 7.59, 28.8], [-2.01, 2.88, 30.26], [-2.04, 5.37, 31.38], [-2.02, 9.16, 31.92], [-4.01, 4.29, 33.11], [-4.03, 6.98, 34.36], [-1.98, 3.44, 35.04], [-1.97, 5.96, 35.78], [-9.57, 9.3, 64.2], [-12.03, 8.6, 63.75], [-11.36, 11.04, 61.84], [-9.52, 9.3, 60.02], [-11.98, 8.61, 59.15], [-9.54, 9.3, 57.38], [-12.02, 8.6, 56.52], [-11.34, 11.05, 54.7], [-9.5, 9.3, 52.88], [-11.98, 8.61, 52.02], [-9.54, 9.3, 50.25], [-12.02, 8.6, 49.39], [-11.34, 11.05, 47.58], [-9.5, 9.3, 45.76], [-11.98, 8.61, 44.9], [-9.54, 9.3, 43.13], [-11.98, 8.56, 42.28], [-11.32, 10.98, 40.5], [-9.57, 9.18, 38.55], [-12.02, 8.55, 37.72], [-8.42, 5.11, 64.2], [-8.87, 11.74, 63.75], [-10.21, 6.86, 61.84], [-8.37, 5.12, 60.02], [-8.82, 11.75, 59.15], [-8.39, 5.11, 57.38], [-8.86, 11.74, 56.52], [-10.19, 6.86, 54.7], [-8.35, 5.12, 52.88], [-8.82, 11.75, 52.02], [-8.39, 5.11, 50.25], [-8.86, 11.74, 49.39], [-10.19, 6.86, 47.58], [-8.35, 5.12, 45.76], [-8.82, 11.75, 44.9], [-8.39, 5.11, 43.13], [-8.84, 11.73, 42.27], [-10.14, 6.8, 40.39], [-8.19, 5.18, 38.49], [-9.95, 11.37, 37.32], [-4.11, 4.06, 64.2], [-4.57, 10.7, 63.75], [-5.9, 5.81, 61.84], [-4.06, 4.07, 60.02], [-4.51, 10.7, 59.15], [-4.09, 4.07, 57.38], [-4.55, 10.69, 56.52], [-5.88, 5.81, 54.7], [-4.04, 4.07, 52.88], [-4.51, 10.7, 52.02], [-4.09, 4.07, 50.25], [-4.55, 10.69, 49.39], [-5.88, 5.81, 47.58], [-4.04, 4.07, 45.76], [-4.51, 10.7, 44.9], [-4.09, 4.07, 43.13], [-4.56, 10.72, 42.26], [-5.85, 5.86, 40.45], [-3.98, 4.11, 38.62], [-6.44, 3.37, 37.88], [-5.26, 8.25, 64.2], [-7.73, 7.56, 63.75], [-7.05, 10.0, 61.84], [-5.21, 8.26, 60.02], [-7.67, 7.56, 59.15], [-5.23, 8.25, 57.38], [-7.71, 7.55, 56.52], [-7.03, 10.0, 54.7], [-5.19, 8.26, 52.88], [-7.67, 7.56, 52.02], [-5.23, 8.25, 50.25], [-7.71, 7.55, 49.39], [-7.03, 10.0, 47.58], [-5.19, 8.26, 45.76], [-7.67, 7.56, 44.9], [-5.23, 8.25, 43.13], [-7.7, 7.59, 42.25], [-7.04, 10.05, 40.35], [-5.13, 8.32, 38.57], [-7.56, 7.73, 37.8], [0.2, 3.02, 64.2], [-2.27, 2.32, 63.75], [-1.59, 4.76, 61.84], [0.25, 3.02, 60.02], [-2.21, 2.33, 59.15], [0.22, 3.02, 57.38], [-2.26, 2.32, 56.52], [-1.57, 4.77, 54.7], [0.27, 3.02, 52.88], [-2.21, 2.33, 52.02], [0.22, 3.02, 50.25], [-2.26, 2.32, 49.39], [-1.57, 4.77, 47.58], [0.27, 3.02, 45.76], [-2.21, 2.33, 44.9], [0.22, 3.02, 43.13], [-2.23, 2.33, 42.29], [-1.55, 4.77, 40.49], [0.3, 2.98, 38.59], [-2.17, 2.38, 37.82], [-0.95, 7.2, 64.2], [-3.42, 6.51, 63.75], [-2.74, 8.95, 61.84], [-0.9, 7.21, 60.02], [-3.36, 6.51, 59.15], [-0.93, 7.21, 57.38], [-3.41, 6.51, 56.52], [-2.72, 8.95, 54.7], [-0.88, 7.21, 52.88], [-3.36, 6.51, 52.02], [-0.93, 7.21, 50.25], [-3.41, 6.51, 49.39], [-2.72, 8.95, 47.58], [-0.88, 7.21, 45.76], [-3.36, 6.51, 44.9], [-0.93, 7.21, 43.13], [-3.38, 6.53, 42.28], [-2.69, 9.01, 40.47], [-0.83, 7.31, 38.67], [-3.37, 6.55, 38.02], [-10.72, 13.48, 64.2], [0.89, 5.46, 63.75], [-0.44, 0.58, 61.84], [-10.66, 13.49, 60.02], [0.95, 5.47, 59.15], [-10.69, 13.49, 57.38], [0.9, 5.46, 56.52], [-0.42, 0.58, 54.7], [-10.65, 13.49, 52.88], [0.95, 5.47, 52.02], [-10.69, 13.49, 50.25], [0.9, 5.46, 49.39], [-0.42, 0.58, 47.58], [-10.65, 13.49, 45.76], [0.95, 5.47, 44.9], [-10.69, 13.49, 43.13], [0.93, 5.45, 42.28], [-0.37, 0.59, 40.47], [-10.64, 13.41, 38.67], [0.77, 5.42, 38.09]], "largest_force_eV_per_A": 0.044}, "notes_on_the_results": {"warnings": ["The joined cell has rearranged, moving an atom of Ag in Ag₂BaS₂ by 1.3 Å, and another search could end elsewhere."]}, "run_times": ["structure search with the learned potential PET-MAD and D3 (260 atoms): 416 s on 16 vCPUs (AMD EPYC).", "r²SCAN+rVV10 potentials and edges of a bulk crystal in our DFT code, 2 runs (5 to 10 atoms): 6 s each on 16 vCPUs (AMD EPYC).", "HSE06 band edges of a bulk crystal in our DFT code, 2 runs (5 to 10 atoms): 7 to 19 s each on 16 vCPUs (AMD EPYC).", "r²SCAN+rVV10 relaxation of a slab in our DFT code, 3 runs (120 to 260 atoms): 127 to 2,977 s each on 16 vCPUs (Intel Xeon).", "r²SCAN+rVV10 single point of a slab in our DFT code (260 atoms): 716 s on 60 vCPUs (AMD EPYC).", "r²SCAN+rVV10 single point of a slab in our DFT code, 2 runs (120 to 140 atoms): 268 to 297 s each on 16 vCPUs (Intel Xeon)."]}